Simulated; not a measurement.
{"formula": "Y5O4(SeO3)2Cl3", "space_group": "C2/m", "property": "band gap", "method": {"name": "HSE06, without phonons or spin–orbit coupling, but for the values that name the coupling", "program": "dft", "known_error": "In our tests on crystals other than halides to which it gave 4 to 6 eV, HSE06 missed 14 measured band gaps by 0.4 eV on average, nearly always too narrow, and 28 edges of absorption by as much, either way."}, "notes": ["HSE06's band edges were sought on its k-mesh, at points where the ground state's bands lie at or near their edges, and where its own levels pointed to a narrower gap. So a place that symmetry doesn't fix is usually taken from those bands, and is only rough.", "Coordinates of k are in the reciprocal axes of the conventional cell."], "values": {"band_gap_eV": 5.43, "gap_type": "indirect", "valence_top_at": "Γ", "conduction_bottom_at": "near k = (0.04, 0.53, −0.49)", "least_direct_gap_eV": 5.63, "least_direct_gap_at": "Γ", "band_gap_with_spin_orbit_eV": 5.42}, "structure": {"cell": {"a": 12.089, "b": 5.452, "c": 9.798, "beta": 90.8}, "sites": [["Y", "2a", 0, 0, 0], ["Y", "4i", 0.2868, 0, 0.8971], ["Y", "4i", 0.4029, 0, 0.2341], ["Se", "4i", 0.0939, 0, 0.317], ["Cl", "2d", 0, 0.5, 0.5], ["Cl", "4i", 0.1637, 0, 0.6509], ["O", "4i", 0.2285, 0, 0.2885], ["O", "8j", 0.0584, 0.2376, 0.205], ["O", "8j", 0.1435, 0.2544, 0.9407]], "relaxed_in": "r²SCAN", "starting_structure": "a guess, made by putting other elements into another crystal's structure, and relaxing or resizing it with learned potentials"}, "ground_state": {"method": "r²SCAN", "program": "dft", "energy_above_hull_meV_per_atom": 5, "band_gap_eV": 4.36, "magnetic_order": "none"}, "notes_on_the_results": {"notes": ["The gap with spin–orbit coupling is HSE06's, less the 0.01 eV that the coupling takes from the gap in r²SCAN on this structure."]}, "run_times": {"this_property": ["HSE06 single point with band energies (20 atoms, 24 k-points, bands at 6 k-points): 35 s on 16 vCPUs (Intel Xeon).", "r²SCAN+SOC single point with band energies (20 atoms, 30 k-points, with a search for the band edges over many further k-points): 33 s on 16 vCPUs (Intel Xeon).", "Together these used 18 vCPU-minutes.", "Of these, the runs added for a study of the band edges with spin–orbit coupling (methods run: r²SCAN+SOC) used 8.8 vCPU-minutes.", "A calculation may also rest on runs that weren't added for it."]}}